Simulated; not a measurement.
{"material": "R-3m PdCoO₂(0001) on P4₂/mcm AgTaF₆(102)", "family": "metals on semiconductors and insulators", "design": {"substrate": "AgTaF6", "film": "PdCoO2", "fit": 1}, "method": "One abrupt interface between two stoichiometric slabs in vacuum, at 0 K, with the film strained to the substrate. Indices are on the axes of each space group's standard setting. Each crystal was relaxed beforehand in r²SCAN+rVV10 in VASP. The learned potential PET-MAD ranked its faces and endings, and with D3 chose the arrangement, and but for magnetic metals and some other magnets set the film's thinning and inner displacements and each slab's far face, which DFT holds as they are. r²SCAN+rVV10 in our DFT code (PAW, 480 eV, dipole correction) relaxed up to 6 Å on each side of the interface, and the same atoms of each slab alone, for up to three pairs of endings. The values are those of the pair with the highest work of separation less the cost of its two cuts, which is the potential's less what the bare slabs gain in DFT. Band edges are those of the unstrained bulk crystals in HSE06, plus any spin–orbit shift from r²SCAN in VASP, lined up by the atoms' potentials in each slab's middle, and followed to the interface along any field there.", "check_against_measurements": {"summary": "The barriers were compared with published measurements on 249 pairs, whatever face was measured and with a pair's two barriers related by its measured gap, and were 0.45 eV off for electrons and 0.53 for holes (root mean square), with the largest misses on wide gaps. Their differences between two substrates under one metal beat predicting none, though for electrons only narrowly without the gaps of over 5 eV, but those between two metals on one substrate didn't: they were 0.44 eV off against 0.38, though 70% of those measured at 0.2 eV or more had the right sign. The works were compared with those of 62 pairs, mostly from liquid drops on ceramics or glass and then raised by 28% (the median by which the solid metals' calculated surface energies exceed their liquids' measured surface tensions), and were 0.76 J/m² too high on average, most of all on nitrides, SiC and diamond, and their differences were worse than predicting none (1.04 against 0.54 J/m²). The dipole is unchecked. Where two metals' barriers were calculated to differ by 0.65 eV or more, the measured difference was typically a third of that, so a ranking of metals is the calculation's, and may not hold in real contacts. The 25 electron barriers that were calculated at 0.6 eV or less, with 1.5 eV or more for holes, were 0.5 eV too low on average. About a fifth of the library was added after this comparison: most of its magnets, ordered alloys and semimetals, every crystal of over 24 atoms, and those with Pr, Nd or a noble gas. Eleven electron barriers with those metals, seven of them Cr's, were then 0.77 eV off, or 0.43 without Cr on BN, which was 2.2 eV too low. Three more were stopped unfinished.", "properties": {"electron barrier": {"bar": "missed, with an error in a change of substrate of 0.63 eV, against a bar of 0.40 and 1.31 for predicting no change", "least_change_taken_as_resolved": "0.65 eV"}, "hole barrier": {"bar": "missed, with an error in a change of substrate of 0.80 eV, against a bar of 0.40 and 1.71 for predicting no change", "least_change_taken_as_resolved": "0.8 eV"}}, "failed": {"a barrier's change between two metals on one substrate": "an error of 0.44 eV, against a bar of 0.40 and 0.38 for predicting no change", "work of separation": "an error in a change of 1.04 J/m², against a bar of 0.45 and 0.54 for predicting no change"}}, "known_limit": "Against measurements of liquid metals on crystals with a gap, this method's works of separation did worse than predicting no change. They are those of ideal, clean faces, and can be many times the measured ones, above all on diamond, SiC and nitrides.", "warnings": ["Nothing tests how far the two crystals would react in time, or whether this interface could be grown. Other faces, endings or oxygen contents can give very different values."], "caution": "Some of these results are doubtful; see the notes after them.", "substrate": {"formula": "AgTaF6", "space_group": "P4_2/mcm", "lattice_lengths_A": [4.951, 4.951, 9.277], "face": "(102)", "cells_in_the_ending": 1, "outer_planes_before_relaxing": "F₂, F₂ at 0.7 Å, F₂ at 1.3 Å, Ag₂Ta₂ at 1.6 Å (the cut goes through a plane of F₄, and leaves it partly filled, with F₂)", "on_the_relaxed_bare_face": "each element's outermost atom lies at a depth of 0.0 Å for F, 1.5 Å for Ta and 1.9 Å for Ag", "hse06_gap_eV": 5.2, "r2scan_rvv10_gap_without_spin_orbit_coupling_eV": 3.81, "spin_orbit_coupling_included": true, "bare_ionisation_energy_eV": 8.7, "bare_electron_affinity_eV": 3.5}, "film": {"formula": "PdCoO2", "space_group": "R-3m", "lattice_lengths_A": [2.817, 2.817, 17.74], "face": "(0001)", "cells_in_the_ending": 1, "outer_planes_before_relaxing": "Pd, O at 2.0 Å, Co at 3.0 Å", "on_the_relaxed_bare_face": "each element's outermost atom lies at a depth of 0.0 Å for Pd, 2.0 Å for O and 3.0 Å for Co", "note": "The lattice lengths are the unstrained crystal's, and the bare levels the strained film's.", "bare_work_function_eV": 4.59}, "fit": "10 cells of PdCoO₂(0001) on 1 of AgTaF₆(102), with [10-10] along [010], in 67.2 Å² and 176 atoms; the film is strained by +1.5% and −3.7% in the plane and +0.7% along its normal", "values": {"electron_barrier_eV": 2.78, "hole_barrier_eV": 2.42, "work_of_separation_J_per_m2": 1.34, "shortest_distance_across_A": 2.12, "interface_dipole_eV": -1.69}, "standard_errors": {}, "definitions": {"electron_barrier_eV": "The substrate's conduction edge less the Fermi level.", "hole_barrier_eV": "The Fermi level less the substrate's valence edge.", "work_of_separation_J_per_m2": "The energy to part the interface into two relaxed slabs, with the film still strained.", "shortest_distance_across_A": "The shortest distance between an atom of the substrate and one of the film.", "interface_dipole_eV": "How far joining raises the film's levels against the substrate's, from where a common vacuum level puts them."}, "search": ["the learned potential PET-MAD, with D3's dispersion, relaxed 32 placings of 2 pairs of endings, and has a work of separation of 1.31 J/m² for this one", "AgTaF₆ ends, before relaxing and in one cell of its face, in F₂, F₂ at 0.7 Å, F₂ at 1.3 Å, Ag₂Ta₂ at 1.6 Å (the cut goes through a plane of F₄, and leaves it partly filled, with F₂)", "PdCoO₂ ends, before relaxing and in one cell of its face, in Pd, O at 2.0 Å, Co at 3.0 Å"], "other_endings": ["in the same DFT with PdCoO₂ ending in O, Co at 1.0 Å, O at 1.9 Å, which ranks 1.07 J/m² behind: electron barrier 4.47 eV, hole barrier 0.73 eV, dipole −0.10 eV and work of separation 0.29 J/m², with a bare work function of 7.87 eV for PdCoO₂ and O–Ag nearest across (its joined cell's furthest atom, of Ag, moved 1.47 Å; less sure, for charge in r²SCAN's own bands, a rearranged joined cell and a rearranged bare slab)"], "bonding": "shortest distance across 2.12 Å (Pd–F, the film's atom first); contacts within 1.17 times their covalent radii and 0.7 Å of both atoms' shortest: Pd–F 6.0 per nm² at 2.12–2.13 Å, Pd–Ag 8.9 per nm² at 2.66–2.74 Å", "structure": {"cell_A": [[4.951, 0.0, 0.0], [0.0, 13.568, 0.0], [0.0, 0.0, 46.08]], "symbols": "F F F F F F Ag Ag Ta Ta F F F F F F F F F F F F Ag Ag Ta Ta F F F F F F F F F F F F Ag Ag Ta Ta F F F F F F F F F F F F Ag Ag Ta Ta F F F F F F F F F F F F Ag Ag Ta Ta F F F F F F F F F F F F Ag Ag Ta Ta F F F F F F O Co O Pd O Co O Pd O Co O Pd O Co O Pd O Co O Pd O Co O Pd O Co O Pd O Co O Pd O Co O Pd O Co O Pd O Co O Pd O Co O Pd O Co O Pd O Co O Pd O Co O Pd O Co O Pd O Co O Pd O Co O Pd O Co O Pd O Co O Pd", "substrate_atoms": 96, "positions_from_the_learned_potential_A": [[3.42, 0.68, 7.07], [1.53, 7.42, 7.05], [3.65, 5.95, 8.05], [1.32, 12.75, 8.05], [3.52, 8.76, 8.21], [1.43, 1.98, 8.25], [0.07, 3.77, 9.02], [4.86, 10.54, 9.03], [2.42, 7.25, 8.68], [2.53, 0.47, 8.7], [1.27, 5.82, 9.21], [3.7, 12.61, 9.21], [1.17, 8.45, 9.53], [3.79, 1.66, 9.57], [1.62, 0.42, 10.39], [3.34, 7.22, 10.38], [3.35, 4.4, 10.59], [1.6, 11.18, 10.59], [3.87, 9.95, 11.34], [1.07, 3.18, 11.33], [3.44, 12.54, 11.97], [1.52, 5.77, 11.98], [4.87, 7.54, 12.11], [0.06, 0.76, 12.11], [2.49, 10.92, 12.26], [2.46, 4.14, 12.26], [1.54, 9.29, 12.49], [3.41, 2.51, 12.49], [1.12, 11.87, 13.18], [3.83, 5.08, 13.18], [1.52, 3.88, 13.88], [3.44, 10.66, 13.88], [3.44, 7.92, 14.0], [1.52, 1.14, 14.0], [3.83, 13.5, 14.71], [1.12, 6.72, 14.71], [3.44, 2.54, 15.32], [1.52, 9.32, 15.32], [0.0, 11.1, 15.64], [0.0, 4.32, 15.64], [2.48, 0.92, 15.64], [2.48, 7.71, 15.64], [1.52, 12.88, 15.96], [3.44, 6.09, 15.96], [1.12, 1.91, 16.56], [3.83, 8.7, 16.56], [1.52, 7.49, 17.27], [3.44, 0.71, 17.27], [3.44, 11.54, 17.39], [1.52, 4.75, 17.39], [3.83, 3.55, 18.1], [1.12, 10.33, 18.1], [3.44, 6.15, 18.7], [1.52, 12.94, 18.7], [0.0, 1.14, 19.02], [0.0, 7.93, 19.02], [2.48, 4.54, 19.02], [2.48, 11.32, 19.02], [1.52, 2.92, 19.34], [3.44, 9.7, 19.34], [1.12, 5.52, 19.95], [3.83, 12.31, 19.95], [1.52, 11.11, 20.65], [3.44, 4.32, 20.65], [3.44, 1.58, 20.77], [1.52, 8.36, 20.77], [3.83, 7.16, 21.48], [1.12, 0.38, 21.48], [3.67, 9.76, 21.91], [1.29, 2.98, 21.91], [0.05, 5.02, 22.24], [4.9, 11.8, 22.24], [2.56, 8.3, 22.39], [2.39, 1.51, 22.39], [1.59, 6.71, 22.9], [3.37, 13.5, 22.9], [1.3, 9.49, 23.16], [3.65, 2.71, 23.16], [1.48, 1.37, 24.05], [3.47, 8.15, 24.05], [3.73, 5.46, 24.4], [1.22, 12.24, 24.4], [3.73, 10.98, 24.42], [1.22, 4.19, 24.41], [3.42, 13.36, 25.72], [1.54, 6.56, 25.73], [0.27, 8.27, 26.98], [4.68, 1.49, 26.98], [2.51, 11.69, 25.63], [2.45, 4.9, 25.63], [1.63, 10.03, 25.92], [3.32, 3.23, 25.91], [1.37, 12.39, 27.08], [3.59, 5.59, 27.08], [1.26, 4.32, 27.09], [3.7, 11.11, 27.09], [0.34, 8.32, 39.03], [1.18, 6.96, 38.15], [2.03, 5.6, 37.15], [2.02, 5.6, 35.18], [2.01, 5.6, 33.18], [0.38, 8.32, 32.22], [1.24, 6.96, 31.27], [1.18, 6.99, 29.21], [0.34, 11.03, 39.03], [1.18, 9.68, 38.15], [2.03, 8.32, 37.15], [2.02, 8.32, 35.18], [2.02, 8.32, 33.19], [0.39, 11.03, 32.2], [1.24, 9.67, 31.27], [1.19, 9.64, 29.2], [2.82, 9.68, 39.03], [3.66, 8.32, 38.15], [4.51, 6.96, 37.15], [4.5, 6.96, 35.18], [4.49, 6.95, 33.19], [2.86, 9.67, 32.22], [3.7, 8.32, 31.28], [3.69, 8.32, 29.18], [0.34, 0.18, 39.03], [1.18, 12.39, 38.15], [2.03, 11.03, 37.15], [2.02, 11.03, 35.18], [2.01, 11.04, 33.18], [0.39, 0.17, 32.22], [1.24, 12.39, 31.23], [1.27, 12.39, 29.22], [2.82, 12.39, 39.03], [3.66, 11.03, 38.15], [4.51, 9.67, 37.15], [4.5, 9.67, 35.18], [4.49, 9.68, 33.19], [2.87, 12.38, 32.21], [3.71, 11.02, 31.23], [3.71, 11.03, 29.22], [0.34, 2.89, 39.03], [1.18, 1.53, 38.15], [2.03, 0.18, 37.15], [2.02, 0.17, 35.18], [2.02, 0.17, 33.19], [0.39, 2.89, 32.21], [1.26, 1.53, 31.28], [1.23, 1.53, 29.18], [2.82, 1.54, 39.03], [3.66, 0.18, 38.15], [4.51, 12.39, 37.15], [4.5, 12.39, 35.18], [4.49, 12.38, 33.18], [2.87, 1.53, 32.23], [3.72, 0.17, 31.28], [3.76, 0.21, 29.22], [0.34, 5.61, 39.03], [1.18, 4.25, 38.15], [2.03, 2.89, 37.15], [2.02, 2.89, 35.18], [2.02, 2.9, 33.19], [0.39, 5.6, 32.21], [1.24, 4.24, 31.23], [1.24, 4.25, 29.22], [2.82, 4.25, 39.03], [3.66, 2.89, 38.15], [4.51, 1.53, 37.15], [4.5, 1.53, 35.18], [4.51, 1.53, 33.19], [2.87, 4.25, 32.2], [3.71, 2.89, 31.27], [3.74, 2.85, 29.2], [2.82, 6.96, 39.03], [3.66, 5.6, 38.15], [4.51, 4.25, 37.15], [4.5, 4.24, 35.18], [4.49, 4.25, 33.18], [2.86, 6.96, 32.22], [3.71, 5.61, 31.23], [3.68, 5.61, 29.22]], "relaxed_positions_A": [[3.42, 0.68, 7.07], [1.53, 7.42, 7.05], [3.65, 5.95, 8.05], [1.32, 12.75, 8.05], [3.52, 8.76, 8.21], [1.43, 1.98, 8.25], [0.07, 3.77, 9.02], [4.86, 10.54, 9.03], [2.42, 7.25, 8.68], [2.53, 0.47, 8.7], [1.27, 5.82, 9.21], [3.7, 12.61, 9.21], [1.17, 8.45, 9.53], [3.79, 1.66, 9.57], [1.62, 0.42, 10.39], [3.34, 7.22, 10.38], [3.35, 4.4, 10.59], [1.6, 11.18, 10.59], [3.87, 9.95, 11.34], [1.07, 3.18, 11.33], [3.44, 12.54, 11.97], [1.52, 5.77, 11.98], [4.87, 7.54, 12.11], [0.06, 0.76, 12.11], [2.49, 10.92, 12.26], [2.46, 4.14, 12.26], [1.54, 9.29, 12.49], [3.41, 2.51, 12.49], [1.12, 11.87, 13.18], [3.83, 5.08, 13.18], [1.52, 3.88, 13.88], [3.44, 10.66, 13.88], [3.44, 7.92, 14.0], [1.52, 1.14, 14.0], [3.83, 13.5, 14.71], [1.12, 6.72, 14.71], [3.44, 2.54, 15.32], [1.52, 9.32, 15.32], [0.0, 11.1, 15.64], [0.0, 4.32, 15.64], [2.48, 0.92, 15.64], [2.48, 7.71, 15.64], [1.52, 12.88, 15.96], [3.44, 6.09, 15.96], [1.12, 1.91, 16.56], [3.83, 8.7, 16.56], [1.52, 7.49, 17.27], [3.44, 0.71, 17.27], [3.44, 11.54, 17.39], [1.52, 4.75, 17.39], [3.83, 3.55, 18.1], [1.12, 10.33, 18.1], [3.44, 6.15, 18.7], [1.52, 12.94, 18.7], [0.0, 1.14, 19.02], [0.0, 7.93, 19.02], [2.48, 4.54, 19.02], [2.48, 11.32, 19.02], [1.52, 2.92, 19.34], [3.44, 9.7, 19.34], [1.12, 5.52, 19.95], [3.83, 12.31, 19.95], [1.52, 11.11, 20.65], [3.44, 4.32, 20.65], [3.44, 1.58, 20.77], [1.52, 8.36, 20.77], [3.83, 7.16, 21.48], [1.12, 0.38, 21.48], [3.67, 9.77, 21.9], [1.28, 2.98, 21.9], [0.02, 5.01, 22.28], [4.92, 11.8, 22.28], [2.56, 8.3, 22.39], [2.39, 1.52, 22.39], [1.57, 6.74, 22.89], [3.38, 13.52, 22.9], [1.32, 9.52, 23.14], [3.63, 2.74, 23.14], [1.47, 1.37, 24.03], [3.48, 8.16, 24.03], [3.72, 5.48, 24.42], [1.23, 12.26, 24.41], [3.73, 10.99, 24.43], [1.22, 4.21, 24.42], [3.4, 13.35, 25.7], [1.55, 6.57, 25.7], [0.32, 8.28, 27.0], [4.62, 1.5, 27.0], [2.5, 11.68, 25.65], [2.44, 4.9, 25.65], [1.64, 10.0, 25.84], [3.3, 3.22, 25.84], [1.35, 12.34, 27.1], [3.59, 5.56, 27.1], [1.25, 4.32, 27.11], [3.69, 11.11, 27.11], [0.34, 8.32, 39.03], [1.18, 6.96, 38.15], [2.04, 5.6, 37.15], [2.03, 5.6, 35.18], [2.01, 5.59, 33.18], [0.39, 8.31, 32.2], [1.25, 6.94, 31.25], [1.19, 7.0, 29.21], [0.34, 11.03, 39.03], [1.18, 9.67, 38.15], [2.04, 8.32, 37.15], [2.03, 8.31, 35.18], [2.02, 8.31, 33.19], [0.39, 11.03, 32.2], [1.25, 9.68, 31.25], [1.21, 9.63, 29.21], [2.82, 9.68, 39.03], [3.66, 8.32, 38.15], [4.51, 6.96, 37.15], [4.5, 6.96, 35.18], [4.5, 6.95, 33.18], [2.86, 9.67, 32.21], [3.68, 8.31, 31.25], [3.73, 8.31, 29.17], [0.34, 0.18, 39.03], [1.18, 12.39, 38.15], [2.04, 11.03, 37.15], [2.03, 11.03, 35.18], [2.01, 11.03, 33.18], [0.4, 0.17, 32.21], [1.24, 12.39, 31.21], [1.26, 12.39, 29.23], [2.82, 12.39, 39.03], [3.66, 11.03, 38.15], [4.51, 9.67, 37.15], [4.5, 9.67, 35.18], [4.5, 9.67, 33.18], [2.87, 12.38, 32.2], [3.72, 11.02, 31.21], [3.71, 11.03, 29.23], [0.34, 2.89, 39.03], [1.18, 1.53, 38.15], [2.04, 0.18, 37.15], [2.03, 0.17, 35.18], [2.02, 0.16, 33.18], [0.4, 2.89, 32.21], [1.27, 1.53, 31.26], [1.2, 1.53, 29.18], [2.82, 1.53, 39.03], [3.66, 0.18, 38.15], [4.51, 12.39, 37.15], [4.5, 12.38, 35.18], [4.49, 12.38, 33.18], [2.87, 1.53, 32.22], [3.71, 0.17, 31.25], [3.75, 0.21, 29.22], [0.34, 5.6, 39.03], [1.18, 4.25, 38.15], [2.04, 2.89, 37.15], [2.03, 2.89, 35.18], [2.02, 2.9, 33.18], [0.39, 5.6, 32.2], [1.24, 4.24, 31.21], [1.23, 4.24, 29.23], [2.82, 4.25, 39.03], [3.66, 2.89, 38.15], [4.51, 1.53, 37.15], [4.5, 1.53, 35.18], [4.51, 1.53, 33.19], [2.87, 4.24, 32.2], [3.71, 2.89, 31.25], [3.72, 2.85, 29.21], [2.82, 6.96, 39.03], [3.66, 5.6, 38.15], [4.51, 4.25, 37.15], [4.5, 4.24, 35.18], [4.49, 4.25, 33.18], [2.86, 6.96, 32.21], [3.71, 5.61, 31.21], [3.68, 5.6, 29.23]], "largest_force_eV_per_A": 0.054}, "notes_on_the_results": {"warnings": ["AgTaF₆'s bare levels, and so the dipole, are those of its partly filled plane, and may be far from a real surface's. So may the line-up, where the crystals hardly bond.", "The joined cell has rearranged, moving an atom of Ag in AgTaF₆ by 1.3 Å, and another search could end elsewhere.", "Alone, the slab of AgTaF₆ has rearranged, moving an atom of F by 1.2 Å. Its bare levels are that slab's, and the work is measured against it."]}, "run_times": ["structure search with the learned potential PET-MAD and D3 (176 atoms): 355 s on 16 vCPUs (Intel Xeon).", "r²SCAN+rVV10 potentials and edges of a bulk crystal in our DFT code (16 atoms): 7 s on 16 vCPUs (AMD EPYC).", "HSE06 band edges of a bulk crystal in our DFT code (16 atoms): 9 s on 16 vCPUs (AMD EPYC).", "r²SCAN+rVV10 relaxation of a slab in our DFT code, 5 runs (80 to 176 atoms): 111 to 955 s each on 16 vCPUs (AMD EPYC).", "r²SCAN+rVV10 single point of a slab in our DFT code, 2 runs (176 atoms): 538 to 743 s each on 60 vCPUs (AMD EPYC, Intel Xeon).", "r²SCAN+rVV10 single point of a slab in our DFT code, 3 runs (80 to 96 atoms): 186 to 225 s each on 16 vCPUs (AMD EPYC)."]}